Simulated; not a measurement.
{"property": "nucleation of a metal on a surface: a small cluster, flat against heaped", "metal": "Pd", "atoms": 5, "substrate": "a free monolayer of MoS₂, with one top S in 16 missing", "series": ["Pd clusters on a free monolayer of MoS₂, with one top S in 16 missing, by the number of atoms", "Clusters of 5 atoms on a free monolayer of MoS₂, with one top S in 16 missing, by the metal", "Clusters of 5 Pd atoms, by the substrate"], "slab": "The sheet has the bulk crystal's lattice, and one atom is held so that it can't drift. Its cell has 47 atoms.", "method": "Plane-wave PAW DFT in our DFT code, with a dipole correction, a 2×2 k-mesh and 0.03 eV of Gaussian smearing, from which the energies are extrapolated to none. r²SCAN+rVV10 (cutoff 450 eV) chose the structures. PBEsol (420 eV) and rev-vdW-DF2 (420 eV) relaxed those again wherever they give a value, with no wider search. All are on r²SCAN+rVV10's lattice. In our DFT code each final energy had a search for lower electronic states with collinear spins, which doesn't try every magnetic order. There is no spin–orbit, zero-point or thermal term, and no vibrations were calculated. The free atom is in each method's lowest state, which needn't be the real atom's.", "search": "The learned potentials PET-MAD-S v1.6.0 and PET-OMat-S v1.0.0 (with D3) and a third one relaxed 490 random, grown and altered starts, and any that split or came within 4.3 Å of its periodic image was dropped. r²SCAN+rVV10 at 450 eV on a 1×1 k-mesh shifted off Γ began to relax 24 of their low structures, and went on with 8, of which 4 had the full settings. A potential also chose some of the relaxations' steps, but every structure here ends on DFT's own forces (at most 0.06 eV/Å, or 0.08 in the other relaxed methods).", "definitions": "A cluster is heaped if an atom sits on top of others, or stands over 1.2 Å above one and clearly further from the slab, so an upright one counts. Any other is called flat, and can be tilted, puckered or even three-dimensional. Either may be a saddle. One under which a bond of the slab has parted counts apart, as reacted. Reactions, alloying and defects weren't searched for. But for their difference, the energies are of the lower of flat and heaped, and a positive binding is a gain.", "known_errors": "This method missed our own marks against measurements. In r²SCAN+rVV10, dimers' binding on metals had a median error of 47% (0.09 eV; always guessing the measured median gives 34%), too strong in 6 of 14, with the right sign in 10 of 11 changes over 0.1 eV. Lone atoms' binding, nearly all on metals, had a median error of 26% (0.53 eV; always guessing the measured median gives 15%), too strong in 21 of 26, with the right sign in 48 of 62 changes over 0.1 eV. Whether the flat cluster of six is the lower gave the observed wetting in 50 of 59 pairs, and wrongly said 'wets' in 9 and 'does not wet' in 0, while guessing that metals alone are wetted gets 50. No nitride, silica or passivated face was among these. A search of twice the effort from another seed, on 25 random pairs of this sort, ended over 0.1 eV lower for 8 of 129 structures and as much higher for 1 (by at most 1.2 eV, or 11% of that one's binding against free atoms). It found 6 forms that the first hadn't, and missed 3. With a denser mesh (and a metal one layer thicker) or a wider sheet, the binding per atom of 12 clusters of four against free atoms moved by at most 0.09 eV (2%). Heaped less flat moved by at most 0.11 eV (10% of its mean size), but for one case whose new search missed the lowest heap, by 2.0 eV.", "doubts": ["The lone adatom sits in the cell's one vacancy, so a binding against lone adatoms or smaller clusters sets one cluster on one vacancy against parts that each have their own. It's far weaker than the binding of an atom that arrives over the perfect sheet, and a negative value doesn't mean that the atoms repel.", "Bulk Pd is magnetic in r²SCAN+rVV10, which the real metal isn't.", "Some of these results are doubtful; see the notes after them."], "note": "Its flat form's atoms differ in height by 1.7 Å, so that form isn't a level layer.", "energies_eV": {"heaped less flat, for the whole cluster (positive if flat is lower)": {"r²SCAN+rVV10": -0.01, "PBEsol": 0.22, "rev-vdW-DF2": -0.11}, "binding per atom, against lone adatoms": {"r²SCAN+rVV10": -1.25, "PBEsol": -1.16, "rev-vdW-DF2": -1.19}, "binding of the last atom, against a lone adatom": {"r²SCAN+rVV10": -1.44, "PBEsol": -1.32, "rev-vdW-DF2": -1.31}, "energy per atom over the bulk metal": {"r²SCAN+rVV10": 1.13, "PBEsol": 1.03, "rev-vdW-DF2": 1.02}, "binding per atom, against free atoms": {"r²SCAN+rVV10": 3.31, "PBEsol": 3.41, "rev-vdW-DF2": 3.0}, "binding against two clusters, of 3 and 2 atoms": {"r²SCAN+rVV10": -0.95, "PBEsol": -0.82, "rev-vdW-DF2": -0.86}}, "agreement_on_the_sign": {"heaped less flat, for the whole cluster (positive if flat is lower)": "the methods disagree", "binding per atom, against lone adatoms": "all 3 methods agree"}, "structures_in_r²SCAN+rVV10": {"surface_cell_ang": [[12.69, 0.0], [-6.35, 10.99]], "flat": {"shape": "three-dimensional", "raised_atoms": 0, "distances_between_neighbours_ang": [2.64, 2.68, 2.72, 2.77, 2.78, 2.9, 2.92], "each_atom's_nearest_in_the_slab_ang": ["S 2.33, S 2.34, S 2.46", "Mo 2.63, Mo 2.64, Mo 2.66, S 3.00", "S 2.29", "S 2.29", "S 2.29, S 2.36, S 2.42"], "heights_over_the_clean_slab's_highest_atom_but_H_ang": [1.37, 0.2, 1.83, 1.85, 1.3], "largest_move_of_a_slab_atom_but_H_ang": 0.16, "bader_charge_e": 0.18, "atoms'_Hirshfeld_moments_muB": [0.0, 0.0, 0.0, 0.0, 0.0], "moment_of_the_cell_muB": 0.0, "highest_filled_and_lowest_empty_level_on_the_mesh_from_the_vacuum_eV": [-4.97, -4.02], "binding_within_the_cluster_lifted_off_and_frozen_eV": 8.23, "binding_of_that_frozen_cluster_to_the_slab_eV": 8.3, "distance_to_its_periodic_image_ang": 8.0, "atoms_from_its_middle_ang": ["Pd -0.55 1.68 0.06", "Pd -0.67 -2.11 -1.11", "Pd 0.87 -0.65 0.52", "Pd -2.02 -0.55 0.54", "Pd 2.37 1.63 -0.01"], "nearest_slab_atoms_ang": ["S 0.89 0.58 -1.41", "S -2.26 0.66 -1.38", "S -0.64 3.57 -1.34", "S 2.54 3.58 -1.34", "S 4.18 0.70 -1.31", "Mo -0.64 -3.88 -3.06", "Mo -2.23 -1.12 -3.00", "Mo 0.93 -1.17 -3.01", "S 2.47 -2.04 -1.39", "Mo 2.54 1.65 -2.89", "Mo -0.66 1.64 -2.93", "S -3.76 -2.02 -1.40", "S -2.18 -4.68 -1.43", "S 0.91 -4.70 -1.44"]}, "heaped": {"shape": "three-dimensional", "raised_atoms": 1, "distances_between_neighbours_ang": [2.56, 2.56, 2.57, 2.57, 2.59, 2.59, 2.6, 2.91, 3.2], "each_atom's_nearest_in_the_slab_ang": ["Mo 2.64, Mo 2.65, Mo 2.66", "S 2.33", "S 2.32", "S 4.68", "S 2.34"], "heights_over_the_clean_slab's_highest_atom_but_H_ang": [0.29, 1.91, 1.89, 3.49, 2.12], "largest_move_of_a_slab_atom_but_H_ang": 0.1, "bader_charge_e": 0.08, "atoms'_Hirshfeld_moments_muB": [0.0, 0.4, 0.4, 0.5, 0.6], "moment_of_the_cell_muB": 2.0, "highest_filled_and_lowest_empty_level_on_the_mesh_from_the_vacuum_eV": [-5.29, -4.7], "binding_within_the_cluster_lifted_off_and_frozen_eV": 9.93, "binding_of_that_frozen_cluster_to_the_slab_eV": 6.6, "distance_to_its_periodic_image_ang": 9.5, "atoms_from_its_middle_ang": ["Pd 0.34 -0.61 -1.65", "Pd -1.62 -1.06 -0.03", "Pd 1.73 0.88 -0.05", "Pd 0.33 -0.56 1.55", "Pd -0.78 1.35 0.18"], "nearest_slab_atoms_ang": ["S 1.91 2.13 -2.00", "S -2.82 -0.62 -1.98", "S -1.27 2.14 -1.97", "Mo 0.30 -2.41 -3.58", "Mo -1.27 0.32 -3.54", "Mo 1.91 0.33 -3.58", "S 3.42 -0.56 -1.97", "S -1.26 -3.27 -1.98", "S 1.85 -3.26 -1.98"]}}, "lone_adatom": {"binding_against_the_free_atom_eV": {"r²SCAN+rVV10": 4.56, "PBEsol": 4.58, "rev-vdW-DF2": 4.2}, "in_r²SCAN+rVV10": {"each_atom's_nearest_in_the_slab_ang": ["Mo 2.65, Mo 2.65, Mo 2.65"], "heights_over_the_clean_slab's_highest_atom_but_H_ang": [0.29], "largest_move_of_a_slab_atom_but_H_ang": 0.08, "bader_charge_e": -0.16, "atoms'_Hirshfeld_moments_muB": [0.0], "moment_of_the_cell_muB": 0.0, "highest_filled_and_lowest_empty_level_on_the_mesh_from_the_vacuum_eV": [-5.88, -4.36]}}, "free_atom's_unpaired_electrons": {"r²SCAN+rVV10": 0.0, "PBEsol": 0.0, "rev-vdW-DF2": 0.0, "HSE06+D3(BJ)": 0.0, "r²SCAN+rVV10 in VASP": 0.0}, "bulk_metal_cohesive_energy_eV": {"r²SCAN+rVV10": 4.44, "PBEsol": 4.44, "rev-vdW-DF2": 4.02}, "clean_slab_in_r²SCAN+rVV10": {"band_edges_from_the_vacuum_on_a_3x3_mesh_through_Gamma_eV": [-6.02, -4.85]}, "other_runs": "Those of the lone adatom, the clean slab and the other references are in this pair's record of two atoms, and each smaller cluster's in its own.", "notes_on_the_results": {"doubts": ["The program questioned the state or energy of the lone adatom in HSE06+D3(BJ) (dispersion_reference_change)."]}, "run_times": ["relaxations with a learned potential, and not DFT, 5 runs (52 atoms): 1 to 23 s each on one shared H100.", "search for a cluster's structures on the learned potential PET-MAD-S v1.6.0 (52 atoms): 269 s on 8 vCPUs (AMD EPYC).", "search for a cluster's structures on the learned potential PET-OMat-S v1.0.0 (52 atoms): 205 s on 8 vCPUs (AMD EPYC).", "r²SCAN+rVV10 points of a first look at a cluster, in our DFT code, 11 runs (52 atoms): 62 to 230 s each on 8 vCPUs (AMD EPYC, AMD EPYC 9755, Intel Xeon).", "r²SCAN+rVV10 points of a first look at a cluster (first steps chosen on PET-MAD-S v1.6.0, corrected to them), in our DFT code, 7 runs (52 atoms): 70 to 470 s each on 8 vCPUs (AMD EPYC, AMD EPYC 9755, Intel Xeon).", "r²SCAN+rVV10 points of a first look at a cluster (first steps chosen on PET-OMat-S v1.0.0, corrected to them), in our DFT code, 6 runs (52 atoms): 68 to 240 s each on 8 vCPUs (AMD EPYC, AMD EPYC 9755, Intel Xeon).", "r²SCAN+rVV10 points that relax a cluster, in our DFT code, 4 runs (52 atoms): 38 to 403 s each on 8 vCPUs (AMD EPYC, Intel Xeon).", "r²SCAN+rVV10 points that relax a cluster (first steps chosen on PET-MAD-S v1.6.0, corrected to them), in our DFT code, 4 runs (52 atoms): 45 to 95 s each on 8 vCPUs (AMD EPYC).", "r²SCAN+rVV10 points that relax a cluster, with the search for lower states, in our DFT code, 2 runs (52 atoms): 296 to 977 s each on 16 vCPUs (AMD EPYC 9755, Intel Xeon 6975P-C).", "r²SCAN+rVV10 points that relax a cluster, with the search for lower states (first steps chosen on PET-MAD-S v1.6.0, corrected to them), in our DFT code, 2 runs (52 atoms): 303 to 659 s each on 16 vCPUs (AMD EPYC 9755, Intel Xeon Platinum 8488C).", "PBEsol points that relax a cluster, with the search for lower states, in our DFT code, 2 runs (52 atoms): 77 to 730 s each on 16 vCPUs (AMD EPYC).", "rev-vdW-DF2 points that relax a cluster, with the search for lower states, in our DFT code, 2 runs (52 atoms): 206 to 352 s each on 16 vCPUs (AMD EPYC, Intel Xeon).", "r²SCAN+rVV10 single points of a cluster lifted off its slab, with the search for lower states, in our DFT code, 2 runs (5 atoms): 85 to 220 s each on 8 vCPUs (AMD EPYC, Intel Xeon)."]}